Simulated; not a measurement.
{"property": "energy of slip along a plane", "host": "PtSi", "host_structure": "MnP-type", "slip": "slip by [0 1 0] on (0 0 1)", "series": ["The slip by [0 1 0] on (0 0 1) in MnP-type crystals", "Slip in MnP-type PtSi"], "definition": "It's the generalised stacking-fault energy: the excess over the perfect crystal, for each unit of area, as the crystal above a plane slips on that below. Its highest value is the unstable fault energy, and isn't a dislocation's Peierls barrier. On the straight path the atoms and the cell relax only along the normal. Its second half mirrors its first. On the free path they also relax sideways, at right angles to the vector. No atom relaxes along the vector, and the plane keeps its smallest cell, so a lower route may exist. This slip was chosen for its wide gap and short vector, and needn't be one that the crystal uses. Where the plane has unlike gaps between its layers of atoms, the curve is for one of them, which the structure shows.", "method": "r²SCAN, with plane waves and PAW, in a leaning periodic cell of 32 atoms with no vacuum, and one slip plane in its 24 Å. The learned potential PET-MAD mapped 143 shifts, up to 1.3 Å to either side of the straight path, in each of 3 gaps between atomic planes, and chose the gap. Its lowest route gave the free path's starts. The plane waves faded out smoothly about a cutoff of 570 eV, with Gaussian smearing of 0.2 eV, and energies are taken to zero width. It was relaxed on 9×6×1 (generalised) k-points, and its energy is on 16×10×2 (generalised). The DFT code's search for lower electronic states ran on each final structure, on the coarser mesh, and included magnetic ones. PBEsol, RPBE and LDA repeated the highest points as single points on r²SCAN's structures, at 330, 330 and 330 eV. The structures were scaled by 0.997 for PBEsol, 1.012 for RPBE and 0.991 for LDA, which brings the pure host to that functional's own volume. There is no spin–orbit coupling, and no vibration or temperature. Neighbours are listed out to 2.95 Å, or to 1.22 times the nearest one's distance if that is more.", "known_errors": "The energy of slip hasn't been checked against measurements. Cells half as long again moved six curves' tops by 0.3% on average. A search on a wider grid, with about four times the points, found no lower unbroken path for any of 20 curves drawn at random.", "geometry_r2SCAN": {"vector_in_the_printed_cells_ang": [-3.61, 0.0, 0.0], "its_length_ang": 3.61, "gap_between_the_atomic_planes_ang": 0.98}, "straight_path": {"highest_energy_mJ_per_m2": {"r2SCAN": 1606, "PBEsol": 1603, "RPBE": 1403, "LDA": 1636}, "agreement": "The methods agree on the sign. They span 233, or 15% of their mean size.", "its_share_of_the_vector": 0.5, "steepest_slope_r2SCAN_GPa": 17.29, "curve_r2SCAN": {"share_of_the_vector": [0.071, 0.143, 0.214, 0.286, 0.357, 0.429, 0.5], "energy_mJ_per_m2": [118, 437, 869, 1259, 1476, 1577, 1606], "restoring_stress_GPa": [8.82, 15.19, 16.93, 11.88, 5.68, 2.45, 0.0], "expansion_along_the_normal_ang": [0.02, 0.06, 0.14, 0.3, 0.45, 0.53, 0.56], "shortest_distance_across_the_plane_ang": ["Pt–Si 2.44", "Pt–Si 2.51", "Si–Si 2.46", "Si–Si 2.45", "Si–Si 2.49", "Si–Si 2.52", "Si–Si 2.53"]}, "at_the_highest_point_r2SCAN": {"on_the_coarser_mesh_mJ_per_m2": 1578, "nearest_inequivalent_atoms": [{"element": "Pt", "height_ang": -4.47, "neighbours_ang": "2 Si at 2.406, 1 Si at 2.474, 1 Si at 2.517, 2 Si at 2.697, 2 Pt at 2.868, 2 Pt at 2.903", "bader_charge_e": -1.18}, {"element": "Si", "height_ang": -3.7, "neighbours_ang": "1 Pt at 2.323, 2 Pt at 2.450, 1 Pt at 2.491, 2 Pt at 2.697, 2 Si at 2.877", "bader_charge_e": 1.37}, {"element": "Si", "height_ang": -2.68, "neighbours_ang": "2 Pt at 2.395, 1 Pt at 2.517, 1 Pt at 2.585, 2 Pt at 2.629, 2 Si at 2.877", "bader_charge_e": 1.2}, {"element": "Pt", "height_ang": -2.19, "neighbours_ang": "1 Si at 2.323, 2 Si at 2.487, 2 Si at 2.629, 2 Pt at 2.903, 2 Pt at 2.910", "bader_charge_e": -1.08}, {"element": "Pt", "height_ang": -1.43, "neighbours_ang": "2 Si at 2.395, 1 Si at 2.491, 2 Si at 2.666, 1 Pt at 2.862, 2 Pt at 2.910", "bader_charge_e": -1.19}, {"element": "Si", "height_ang": -0.78, "neighbours_ang": "2 Pt at 2.487, 1 Si at 2.528, 2 Pt at 2.666", "bader_charge_e": 0.71}], "cell_ang": [[3.61, 0.0, 0.0], [0.0, 5.617, 0.0], [-1.805, 0.0, 24.36]], "atoms_ang": ["Si 2.708 0.998 0.282", "Pt 0.903 2.847 0.948", "Pt 0.903 0.039 1.609", "Si 2.708 3.806 2.281", "Si 0.903 1.810 3.268", "Pt 2.708 5.578 3.910", "Pt 2.708 2.769 4.599", "Si 0.903 4.619 5.261", "Si 2.708 0.998 6.239", "Pt 0.903 2.847 6.927", "Pt 0.903 0.039 7.507", "Si 2.708 3.806 8.277", "Si 0.903 1.810 9.295", "Pt 2.708 5.578 9.780", "Pt 2.708 2.769 10.542", "Si 0.903 4.619 11.197", "Si 0.903 0.998 12.748", "Pt -0.903 2.847 13.403", "Pt -0.903 0.039 14.166", "Si 0.903 3.806 14.651", "Si -0.903 1.810 15.668", "Pt 0.903 5.578 16.438", "Pt 0.903 2.769 17.018", "Si -0.903 4.619 17.707", "Si 0.903 0.998 18.684", "Pt -0.903 2.847 19.346", "Pt -0.903 0.039 20.036", "Si 0.903 3.806 20.678", "Si -0.903 1.810 21.664", "Pt 0.903 5.578 22.336", "Pt 0.903 2.769 22.997", "Si -0.903 4.619 23.663"]}}, "free_path": "It leapt 0.9 Å sideways between two points, past a ridge that wasn't calculated, so it gives no barrier.", "perfect_crystal_r2SCAN": {"space_group": "Pnma (62)", "unstrained_cell_to_which_the_indices_refer": {"a_ang": 5.617, "b_ang": 3.61, "c_ang": 5.951, "alpha": 90.0, "beta": 90.0, "gamma": 90.0}, "bulk_modulus_at_fixed_shape_and_sites_GPa": 212, "atoms": [{"element": "Si", "neighbours_ang": "1 Pt at 2.416, 2 Pt at 2.440, 1 Pt at 2.535, 2 Pt at 2.668, 2 Si at 2.864", "bader_charge_e": 1.17}, {"element": "Pt", "neighbours_ang": "1 Si at 2.416, 2 Si at 2.440, 1 Si at 2.535, 2 Si at 2.668, 2 Pt at 2.887, 2 Pt at 2.929", "bader_charge_e": -1.17}]}, "run_times": ["r²SCAN relaxation of the perfect crystal, in the DFT code (8 atoms): 153 s on 8 vCPUs (AMD EPYC).", "a search of paths of slip on the learned potential PET-MAD (16 atoms): 105 s on 16 vCPUs (AMD EPYC).", "r²SCAN single points of the perfect crystal, in the DFT code (32 atoms): 141 s on 8 vCPUs (AMD EPYC).", "r²SCAN relaxations and single points along a slip, in the DFT code, 21 runs (32 atoms): 179 to 431 s each on 16 vCPUs (AMD EPYC).", "PBEsol search for the perfect crystal's volume, in the DFT code (8 atoms): 27 s on 8 vCPUs (AMD EPYC).", "PBEsol single points on r²SCAN's structures, in the DFT code (32 atoms): 119 s on 16 vCPUs (AMD EPYC).", "RPBE search for the perfect crystal's volume, in the DFT code (8 atoms): 31 s on 8 vCPUs (AMD EPYC).", "RPBE single points on r²SCAN's structures, in the DFT code (32 atoms): 120 s on 16 vCPUs (AMD EPYC).", "LDA search for the perfect crystal's volume, in the DFT code (8 atoms): 22 s on 8 vCPUs (AMD EPYC).", "LDA single points on r²SCAN's structures, in the DFT code (32 atoms): 112 s on 16 vCPUs (AMD EPYC)."]}